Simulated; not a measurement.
{"formula": "FrV2S4", "space_group": "Pnnm", "property": "Bader charges", "method": {"name": "r²SCAN, with Bader's analysis of the density", "program": "our DFT code", "known_error": "In our tests on over 100 crystals, our DFT code's and VASP's mean charges of an element differed by 0.01 e in the median, and by about 0.3 e at most, in perchlorates, where our DFT code's match a calculation with all the electrons."}, "notes": ["A Bader charge is not an oxidation state: in a salt it's usually smaller, and in an alloy it also counts how the atoms share the space.", "Our own script averages the atoms' charges, and gives any maximum of the density on a bond between two like atoms of a non-metal or metalloid to those atoms.", "The values leave out spin–orbit coupling.", "The remaining notes are on the crystal's structure and ground state.", "Nearly all the compounds of Fr from which the hull is built are copies of like elements' compounds, so a missing competing phase is likelier than usual.", "r²SCAN can choose the wrong magnetic order, or give one to a crystal that really has none."], "caution": "The crystal's structure or ground state is in some doubt; see the notes after the results.", "values": {"mean_charges_e": {"Fr": 0.83, "V": 1.51, "S": -0.96}, "mean_basin_volumes_Å3": {"Fr": 38.9, "V": 9.4, "S": 25.2}}, "structure": {"cell": {"a": 5.564, "b": 17.543, "c": 3.404}, "sites": [["Fr", "2a", 0, 0, 0], ["V", "4g", 0.0395, 0.2501, 0], ["S", "4g", 0.3742, 0.3315, 0], ["S", "4g", 0.3761, 0.1666, 0]], "relaxed_in": "r²SCAN", "starting_structure": "a guess, made by putting other elements into another crystal's structure, with its cell estimated from like compounds, by learned potentials and a fit to DFT's volumes"}, "ground_state": {"method": "r²SCAN", "program": "our DFT code", "energy_above_hull_meV_per_atom": 94, "magnetic_order": "antiferromagnetic"}, "notes_on_the_results": {"notes": ["The basins leave out 5% of the cell, where the density is under 0.001 electrons per bohr³.", "The remaining notes are on the crystal's structure and ground state.", "Another structure of this formula, one built by analogy with a form of NaV₂S₄, in space group Pm, lies 34 meV per atom below the crystal.", "In its magnetic order, a distortion shifts atoms by up to 0.01 Å, which is averaged out in the structure that is given.", "Calculated moments can open a gap as narrow as this crystal's in one that is really a metal, as r²SCAN's do in TaSe₂, though a real gap may also be wider."]}, "run_times": {"this_property": ["Our DFT code, r²SCAN single point with Bader charges (28 atoms, 144 k-points, spin-polarised): 5.6 min on 16 vCPUs (Intel Xeon)."]}}